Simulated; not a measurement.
{"property": "nucleation of a metal on a surface: a small cluster, flat against heaped", "metal": "Al", "atoms": 5, "substrate": "monolayer 1T-HfS₂", "series": ["Al clusters on monolayer 1T-HfS₂, by the number of atoms", "Clusters of 5 atoms on monolayer 1T-HfS₂, by the metal", "Clusters of 5 Al atoms, by the substrate"], "slab": "It's one free-standing layer. Its cell has 48 atoms.", "method": "Plane-wave PAW DFT, with a dipole correction, a 2×2 k-mesh and 0.03 eV of Gaussian smearing, from which the energies are extrapolated to none. r²SCAN+rVV10 (cutoff 450 eV) chose the structures. PBEsol (420 eV) and rev-vdW-DF2 (420 eV) relaxed those again wherever they give a value, with no wider search. Each of these has its own lattice constant. In the DFT code each final energy had a search for lower electronic states with collinear spins, which doesn't try every magnetic order. There is no spin–orbit, zero-point or thermal term, and no vibrations were calculated. The free atom is in each method's lowest state, which needn't be the real atom's.", "search": "The learned potentials PET-MAD-S v1.6.0 and PET-OMat-S v1.0.0 (with D3) and a third one relaxed 470 random, grown and altered starts, and any that split or came within 4.3 Å of its periodic image was dropped. r²SCAN+rVV10 at 450 eV on a 1×1 k-mesh shifted off Γ began to relax 22 of their low structures, and went on with 8, of which 4 had the full settings. A potential also chose some of the relaxations' steps, but every structure here ends on DFT's own forces (at most 0.06 eV/Å, or 0.08 in the other relaxed methods).", "definitions": "A cluster is heaped if an atom sits on top of others, or stands over 1.2 Å above one and clearly further from the slab, so an upright one counts. Any other is called flat, and can be tilted, puckered or even three-dimensional. Either may be a saddle. One under which a bond of the slab has parted counts apart, as reacted. Reactions, alloying and defects weren't searched for. But for their difference, the energies are of the lower of flat and heaped, and a positive binding is a gain.", "known_errors": "This method missed our own marks against measurements. In r²SCAN+rVV10, dimers' binding on metals had a median error of 47% (0.09 eV; always guessing the measured median gives 34%), too strong in 6 of 14, with the right sign in 10 of 11 changes over 0.1 eV. Lone atoms' binding, nearly all on metals, had a median error of 26% (0.53 eV; always guessing the measured median gives 15%), too strong in 21 of 26, with the right sign in 48 of 62 changes over 0.1 eV. Whether the flat cluster of six is the lower gave the observed wetting in 50 of 59 pairs, and wrongly said 'wets' in 9 and 'does not wet' in 0, while guessing that metals alone are wetted gets 50. No nitride, silica or passivated face was among these. A search of twice the effort from another seed, on 25 random pairs of this sort, ended over 0.1 eV lower for 8 of 129 structures and as much higher for 1 (by at most 1.2 eV, or 11% of that one's binding against free atoms). It found 6 forms that the first hadn't, and missed 3. With a denser mesh (and a metal one layer thicker) or a wider sheet, the binding per atom of 12 clusters of four against free atoms moved by at most 0.09 eV (2%). Heaped less flat moved by at most 0.11 eV (10% of its mean size), but for one case whose new search missed the lowest heap, by 2.0 eV.", "doubts": ["Some of these results are doubtful; see the notes after them."], "energies_eV": {"heaped less flat, for the whole cluster (positive if flat is lower)": {"r²SCAN+rVV10": -0.02, "PBEsol": -0.13, "rev-vdW-DF2": 0.13}, "binding per atom, against lone adatoms": {"r²SCAN+rVV10": 0.08, "PBEsol": -0.06, "rev-vdW-DF2": -0.13}, "binding of the last atom, against a lone adatom": {"r²SCAN+rVV10": 0.02, "PBEsol": -0.45, "rev-vdW-DF2": -0.36}, "energy per atom over the bulk metal": {"r²SCAN+rVV10": 1.28, "PBEsol": 1.02, "rev-vdW-DF2": 0.94}, "binding per atom, against free atoms": {"r²SCAN+rVV10": 2.46, "PBEsol": 2.79, "rev-vdW-DF2": 2.4}, "binding against two clusters, of 3 and 2 atoms": {"r²SCAN+rVV10": 0.44, "PBEsol": -0.05}}, "agreement_on_the_sign": {"heaped less flat, for the whole cluster (positive if flat is lower)": "the methods disagree", "binding per atom, against lone adatoms": "the methods disagree"}, "structures_in_r²SCAN+rVV10": {"surface_cell_ang": [[14.53, 0.0], [7.27, 12.59]], "flat": {"shape": "planar", "raised_atoms": 0, "distances_between_neighbours_ang": [2.58, 2.61, 2.63, 2.67, 2.67], "each_atom's_nearest_in_the_slab_ang": ["S 2.40", "S 2.50, S 2.51, S 2.64", "S 2.37, S 2.71", "S 2.36", "S 2.41, S 2.65"], "heights_over_the_clean_slab's_highest_atom_but_H_ang": [2.28, 1.49, 1.78, 2.05, 1.77], "largest_move_of_a_slab_atom_but_H_ang": 0.33, "atoms'_Hirshfeld_moments_muB": [-0.5, 0.0, 0.0, -0.2, -0.1], "moment_of_the_cell_muB": -0.8, "work_function_eV": 4.16, "binding_within_the_cluster_lifted_off_and_frozen_eV": 8.25, "binding_of_that_frozen_cluster_to_the_slab_eV": 4.04, "distance_to_its_periodic_image_ang": 9.9, "atoms_from_its_middle_ang": ["Al -1.07 2.27 0.41", "Al 2.17 -1.29 -0.39", "Al -0.36 -2.09 -0.09", "Al -2.03 -0.11 0.18", "Al 1.29 1.22 -0.10"], "nearest_slab_atoms_ang": ["S -3.11 -0.36 -1.91", "S -1.25 -3.46 -1.81", "S -1.33 2.70 -1.94", "S 2.23 2.62 -1.82", "S 0.51 -0.41 -2.03", "S 4.02 -0.50 -1.89", "S 2.34 -3.44 -1.92", "Hf 2.35 -1.50 -3.64"]}, "heaped": {"shape": "three-dimensional", "raised_atoms": 2, "distances_between_neighbours_ang": [2.5, 2.6, 2.63, 2.63, 2.73, 2.87, 3.02], "each_atom's_nearest_in_the_slab_ang": ["S 2.30, S 2.31, S 2.47", "S 3.08", "S 2.35, S 2.52, S 2.61", "S 2.41, S 2.59", "S 3.99"], "heights_over_the_clean_slab's_highest_atom_but_H_ang": [1.15, 2.86, 1.41, 1.76, 3.77], "largest_move_of_a_slab_atom_but_H_ang": 0.34, "bader_charge_e": 3.64, "atoms'_Hirshfeld_moments_muB": [0.0, 0.2, 0.1, 0.3, 0.0], "moment_of_the_cell_muB": 0.6, "work_function_eV": 4.28, "binding_within_the_cluster_lifted_off_and_frozen_eV": 8.0, "binding_of_that_frozen_cluster_to_the_slab_eV": 4.32, "distance_to_its_periodic_image_ang": 10.1, "atoms_from_its_middle_ang": ["Al -2.80 0.65 -1.04", "Al -0.94 0.07 0.67", "Al 0.78 -1.49 -0.78", "Al 1.63 1.23 -0.43", "Al 1.34 -0.45 1.58"], "nearest_slab_atoms_ang": ["S -4.55 -0.36 -2.15", "S -2.80 2.67 -2.16", "S 0.78 -3.40 -2.15", "S 0.77 2.66 -2.17", "S -1.01 -0.44 -2.36", "S 2.52 -0.40 -2.24", "Hf 0.83 -1.46 -3.96"]}}, "lone_adatom": {"binding_against_the_free_atom_eV": {"r²SCAN+rVV10": 2.38, "PBEsol": 2.85, "rev-vdW-DF2": 2.54}, "in_r²SCAN+rVV10": {"each_atom's_nearest_in_the_slab_ang": ["S 2.60, S 2.60, S 2.60"], "heights_over_the_clean_slab's_highest_atom_but_H_ang": [1.61], "largest_move_of_a_slab_atom_but_H_ang": 0.12, "bader_charge_e": 1.03, "atoms'_Hirshfeld_moments_muB": [0.0], "moment_of_the_cell_muB": 0.0, "work_function_eV": 4.88}}, "free_atom's_unpaired_electrons": {"r²SCAN+rVV10": 1.0, "PBEsol": 1.0, "rev-vdW-DF2": 1.0, "HSE06+D3(BJ)": 1.0}, "bulk_metal_cohesive_energy_eV": {"r²SCAN+rVV10": 3.74, "PBEsol": 3.81, "rev-vdW-DF2": 3.35}, "clean_slab_in_r²SCAN+rVV10": {"band_edges_from_the_vacuum_on_a_3x3_mesh_through_Gamma_eV": [-6.71, -5.08]}, "other_runs": "Those of the lone adatom, the clean slab and the other references are in this pair's record of two atoms, and each smaller cluster's in its own.", "notes_on_the_results": {"doubts": ["The program questioned the state or energy of the lone adatom in HSE06+D3(BJ) (excitonic_instability)."]}, "run_times": ["relaxations with a learned potential, and not DFT, 5 runs (53 atoms): 1 to 14 s each on one shared H100.", "search for a cluster's structures on the learned potential PET-MAD-S v1.6.0 (53 atoms): 171 s on 8 vCPUs (Intel Xeon).", "search for a cluster's structures on the learned potential PET-OMat-S v1.0.0 (53 atoms): 289 s on 8 vCPUs (AMD EPYC).", "r²SCAN+rVV10 points of a first look at a cluster, in the DFT code, 11 runs (53 atoms): 11 to 15 s each on one H100.", "r²SCAN+rVV10 points of a first look at a cluster (first steps chosen on PET-OMat-S v1.0.0, corrected to them), in the DFT code, 5 runs (53 atoms): 17 to 24 s each on one H100.", "r²SCAN+rVV10 points of a first look at a cluster (first steps chosen on PET-MAD-S v1.6.0, corrected to them), in the DFT code, 6 runs (53 atoms): 19 to 32 s each on one H100.", "r²SCAN+rVV10 points that relax a cluster (first steps chosen on PET-OMat-S v1.0.0, corrected to them), in the DFT code, 3 runs (53 atoms): 14 to 33 s each on one H100.", "r²SCAN+rVV10 points that relax a cluster (first steps chosen on PET-MAD-S v1.6.0, corrected to them), in the DFT code, 2 runs (53 atoms): 17 to 18 s each on one H100.", "r²SCAN+rVV10 points that relax a cluster, in the DFT code, 3 runs (53 atoms): 11 to 18 s each on one H100.", "r²SCAN+rVV10 points that relax a cluster, with the search for lower states (first steps chosen on PET-OMat-S v1.0.0, corrected to them), in the DFT code (53 atoms): 31 s on one H100.", "r²SCAN+rVV10 points that relax a cluster, with the search for lower states (first steps chosen on PET-MAD-S v1.6.0, corrected to them), in the DFT code, 2 runs (53 atoms): 33 to 50 s each on one H100.", "r²SCAN+rVV10 points that relax a cluster, with the search for lower states, in the DFT code (53 atoms): 33 s on one H100.", "PBEsol points that relax a cluster, with the search for lower states (first steps chosen on PET-OMat-S v1.0.0, corrected to them), in the DFT code (53 atoms): 23 s on one H100.", "rev-vdW-DF2 points that relax a cluster, with the search for lower states (first steps chosen on PET-OMat-S v1.0.0, corrected to them), in the DFT code (53 atoms): 28 s on one H100.", "r²SCAN+rVV10 single points of a cluster lifted off its slab, with the search for lower states, in the DFT code, 2 runs (5 atoms): 12 to 14 s each on one H100.", "PBEsol points that relax a cluster, with the search for lower states (first steps chosen on PET-MAD-S v1.6.0, corrected to them), in the DFT code (53 atoms): 29 s on one H100.", "rev-vdW-DF2 points that relax a cluster, with the search for lower states (first steps chosen on PET-MAD-S v1.6.0, corrected to them), in the DFT code (53 atoms): 27 s on one H100."]}